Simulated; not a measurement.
{"property": "how strain changes a point defect's energies", "host": "α-quartz", "formula": "SiO2", "defect": "Al on a site of Si paired with a vacancy of O", "symbol": "Al_Si–v_O", "method": "Plane-wave PAW DFT, in a supercell of 144 sites with one k-point away from Γ, Gaussian smearing of 0.01 eV and no symmetry, at 0 K and without vibrations, dispersion or spin–orbit coupling. Each charge starts from its own lowest site, structure and spin, which a search of many sites, rebonded shapes and random moves had found in r²SCAN and HSE06, without strain and with an older build. HSE06 relaxed the atoms to 0.005 eV/Å without strain, and to 0.01 at each strain of the series. DD-r²SCAN and r²SCAN each moved the atoms again, without strain. Each method has its own lattice and elastic constants, and its cutoff's middle is 510 eV in HSE06, 570 eV in DD-r²SCAN and 570 eV in r²SCAN. DD-r²SCAN is a dielectric-dependent global hybrid on r²SCAN, whose 41.7% of exact exchange is the inverse of r²SCAN's optical permittivity. G₀W₀ gives only the slope of the host's gap, on r²SCAN's orbitals and lattice and among 4×4×2 k-points, and warned that its gap or screening isn't converged. Each relaxed cell was searched for lower electronic states. A strained one starts from the unstrained structure and magnetic order, so another form may come lower under strain. Dipoles come from the stress less the perfect supercell's, averaged over the defect's own symmetry. Charged formation energies have Kumagai and Oba's correction, with r²SCAN's static permittivity and its slope in the strain. Their dipoles take the band edge's own slope, in place of the program's estimated offset.", "known_error": "Against measurements, and as a share of their mean size, HSE06 missed the volumes of 12 dopants in Si, Ge, GaAs and diamond by 20% on average, the pressure shifts of 16 levels in Si, Ge, GaAs and InP by 19%, and the traceless dipoles of 6 defects in Si and diamond by 26%, with every clear sign right. Most of those levels' shifts are largely the band's own. No other host was checked, and so no oxide or nitride.", "definitions": "Strain and stress are positive in tension. The conventional cell's a lies along x and its b in the plane of x and y, and tensors are listed as xx, yy, zz, yz, xz and xy. The elastic dipole is minus the formation energy's slope in the strain, with the atoms' chemical potentials fixed. The relaxation volume is that energy's slope in the pressure, where 1 Å³ is 6.24 meV/GPa. It's the crystal's change of volume at a fixed number of sites. An atom's listed neighbours are only its nearest, and may leave out bonds that are over about a tenth longer. So these volumes and the series leave out the new site that a vacancy's atom may take elsewhere, which its formation volume and enthalpy would include. A charged defect's values depend on where its electrons go, and have the Fermi level tied to the valence band's top unless they name the conduction band. Where a strain splits either edge, dipoles and slopes take its mean, while the series takes the highest valence state and the lowest conduction one. Under biaxial strain the crystal is a film on the named plane with a free face, and under uniaxial stress a bar along the named direction with free sides, both by linear elasticity. Slopes are for the printed orientation under each equivalent plane or direction. The series takes at each sign the one that lowers the energy most, as if the defect could turn. Each charge is oriented and turned by itself, so the difference of two charges' printed slopes needn't be a level's. The values hold only for the printed form and its copies under the host's symmetry. Any form on an unlike site or along an unlike bond wasn't strained, though it can lie close in energy and have slopes of the other sign.", "notes": ["In this host relaxation volumes, and the slopes that follow from them, can depend on the supercell's size. In r²SCAN a larger supercell changed 5 of 14 tested states' relaxation volumes in this host by 12 to 26%.", "A charged state's volume from the pressure series' energies is rough in this host. A level that involves a strongly relaxed state can depend on the cell. ", "In HSE06 the relaxation volume of the charge -1 is 6.1 Å³ by the energies at the two pressures, against 4.9 by the stress, so it's unsure or changes quickly with the volume."], "host_crystal": {"space_group": "P3_221", "a_b_c_Å": {"HSE06": [4.982, 4.982, 5.467], "DD-r²SCAN": [4.904, 4.904, 5.392], "r²SCAN": [4.919, 4.919, 5.416]}, "volume_per_atom_Å3": {"HSE06": 13.06, "DD-r²SCAN": 12.48, "r²SCAN": 12.61}, "bulk_modulus_GPa": {"HSE06": 32, "DD-r²SCAN": 36, "r²SCAN": 38}, "elastic_constants_in_HSE06_GPa": {"C11": 87, "C12": -3, "C13": 7, "C14": 20, "C24": -20, "C33": 94, "C44": 55, "C56": 20, "C66": 45}, "band_gap_eV": {"HSE06": 7.7, "DD-r²SCAN": 10.63, "r²SCAN": 6.61}, "gap_under_pressure_meV_per_GPa": {"HSE06": 105.0, "DD-r²SCAN": 129.0, "r²SCAN": 93.1, "G₀W₀": 77.2}, "dipole_to_add_per_unit_charge_for_the_conduction_band_in_HSE06_eV": [3.5, 3.5, 3.0, 0.0, 0.0, 0.0]}, "states": [{"charge": 1, "net_spin_μB": 0, "structure_in_HSE06": {"point_group_within_0.1_Å": "1", "in_words": "One Al has 3 O at 1.65 to 1.67 Å, and lies 0.47 Å from a site of Si, which in the perfect crystal has 4 neighbours at a mean 1.61 Å. One Si lies between the sites, with 3 O at 1.58 to 1.60 Å and 1 O at 1.81 Å. A site of O, which in the perfect crystal has 2 neighbours at a mean 1.61 Å, is empty, with 1 Al at 2.08 Å from its middle. A site of Si, which in the perfect crystal has 4 neighbours at a mean 1.61 Å, is empty, with 3 O at 1.74 to 1.88 Å from its middle. The host's other largest moves are O by 0.51 Å, O by 0.50 Å, O by 0.46 Å and O by 0.45 Å.", "nearest_atoms_Å": ["Al 1.19 -1.86 1.41", "Si -1.26 1.32 -1.47", "O -1.62 1.92 -0.05", "O 0.26 1.55 -1.90", "O -0.23 -1.71 2.24", "O -1.61 -0.22 -1.57", "O 2.61 -1.42 2.15", "O -2.21 2.28 -2.68", "O 1.23 -2.49 -0.14", "O -2.25 4.08 -4.67"]}, "Bader_charges_and_volumes_in_HSE06": "Al +2.58 e and 4.6 Å³; Si +3.33 e and 2.9 Å³; the perfect host's O -1.68 e and 18.2 Å³; the perfect host's Si +3.35 e and 2.7 Å³", "elastic_dipole_eV": {"HSE06": [2.3, 0.5, 0.9, 4.1, -1.6, 0.2], "DD-r²SCAN": [1.6, 0.6, 1.4, 5.0, -1.3, 0.9], "r²SCAN": [1.2, 0.7, 1.8, 5.0, -1.1, 1.2]}, "relaxation_volume_Å3": {"HSE06": 6.2, "DD-r²SCAN": 5.3, "r²SCAN": 5.0}, "relaxation_volume_with_the_Fermi_level_at_the_conduction_band_Å3": {"HSE06": 23.0, "DD-r²SCAN": 26.0, "r²SCAN": 19.9}, "slopes_of_the_formation_energy": {"meV_per_%_of_biaxial_strain": {"(0 0 1)": {"HSE06": -26, "DD-r²SCAN": -20, "r²SCAN": -15}}, "meV_per_%_of_strain_under_uniaxial_stress": {"[1 0 0]": {"HSE06": -6, "DD-r²SCAN": 7, "r²SCAN": 8}, "[1 1 0]": {"HSE06": -22, "DD-r²SCAN": -29, "r²SCAN": -29}, "[0 1 0]": {"HSE06": -9, "DD-r²SCAN": -3, "r²SCAN": 2}}}}, {"charge": -1, "net_spin_μB": 0, "structure_in_HSE06": {"point_group_within_0.1_Å": "1", "in_words": "One Al has 3 O at 1.73 to 1.74 Å, and lies 0.32 Å from a site of Si, which in the perfect crystal has 4 neighbours at a mean 1.61 Å. A site of O, which in the perfect crystal has 2 neighbours at a mean 1.61 Å, is empty, with 1 Al at 1.30 Å and 1 Si at 1.38 Å from its middle. The host's other largest moves are O by 0.35 Å.", "nearest_atoms_Å": ["Al 0.01 0.44 0.50", "Si 0.88 -1.41 -0.99", "O -0.57 1.85 -0.32", "O -1.15 0.05 1.74", "O 1.51 0.87 1.28"]}, "Bader_charges_and_volumes_in_HSE06": "Al +2.49 e and 4.4 Å³", "elastic_dipole_eV": {"HSE06": [2.2, 0.4, 0.2, -1.6, 2.8, 1.3], "DD-r²SCAN": [2.1, 0.8, 0.0, -1.7, 3.0, 0.9], "r²SCAN": [2.0, 0.8, -0.1, -1.8, 2.9, 0.7]}, "relaxation_volume_Å3": {"HSE06": 4.9, "DD-r²SCAN": 4.5, "r²SCAN": 4.1}, "relaxation_volume_with_the_Fermi_level_at_the_conduction_band_Å3": {"HSE06": -12.0, "DD-r²SCAN": -16.1, "r²SCAN": -10.8}, "slopes_of_the_formation_energy": {"meV_per_%_of_biaxial_strain": {"(0 0 1)": {"HSE06": -26, "DD-r²SCAN": -29, "r²SCAN": -28}}, "meV_per_%_of_strain_under_uniaxial_stress": {"[1 0 0]": {"HSE06": -27, "DD-r²SCAN": -26, "r²SCAN": -25}, "[1 1 0]": {"HSE06": -7, "DD-r²SCAN": -3, "r²SCAN": -4}, "[0 1 0]": {"HSE06": -2, "DD-r²SCAN": -7, "r²SCAN": -7}}}}], "levels": [{"transition": "(+1/-1)", "notes": ["These charges' lowest forms are different centres, on unlike sites, along unlike axes or with their parts exchanged. So this level and its shifts hold only if the defect can move from one to the other."], "above_the_valence_band_eV": {"HSE06": 3.93, "DD-r²SCAN": 5.72, "r²SCAN": 3.07}, "growth_of_its_distance_from_the_valence_band_meV_per_GPa": {"HSE06": -4, "DD-r²SCAN": -2, "r²SCAN": -3}, "growth_of_its_distance_from_the_conduction_band_meV_per_GPa": {"HSE06": 109, "DD-r²SCAN": 131, "r²SCAN": 96}}], "agreement_of_the_methods": "Each of the defect's volumes and slopes has 3 methods. Of the 12 that aren't close to zero, they differ on the sign of 2 (the uniaxial slope for the charge +1 on [1 0 0] and the uniaxial slope for the charge +1 on [0 1 0]), and their range is a median 26% of the largest size. They agree on the order of the charges' volumes.", "series_in_HSE06": {"hydrostatic_pressure": {"volume_change_%": [-1.5, 0.0, 1.5], "pressure_GPa": [0.52, 0.0, -0.45], "band_gap_eV": [7.754, 7.702, 7.649], "charge_+1": {"change_in_formation_energy_meV": [17, 0, -19], "the_same_at_the_conduction_band_meV": [69, 0, -72], "mean_distance_from_Al_to_its_3_nearest_O_Å": [1.663, 1.662, 1.662], "mean_distance_from_an_empty_site_of_O_to_its_neighbours_less_any_that_has_left_its_site_Å": [2.077, 2.077, 2.089]}, "charge_-1": {"change_in_formation_energy_meV": [16, 0, -20], "mean_distance_from_Al_to_its_3_nearest_O_Å": [1.736, 1.737, 1.738], "mean_distance_from_an_empty_site_of_O_to_its_neighbours_Å": [1.345, 1.34, 1.334]}, "(+1/-1)_between_different_centres_above_the_valence_band_eV": [3.932, 3.933, 3.932]}, "biaxial_strain_on_(0 0 1)": {"strain_%": [-2.0, -1.0, 0.0, 1.0, 2.0], "stress_GPa": [-1.82, -0.88, 0.0, 0.78, 1.53], "volume_change_per_unit_strain": 1.85, "band_gap_eV": [7.834, 7.768, 7.702, 7.633, 7.55], "rise_of_the_valence_top_beyond_its_mean_slope_meV": [-1, -1, 0, 4, 21], "charge_+1": {"change_in_formation_energy_meV": [21, 18, 0, -31, -58], "the_same_at_the_conduction_band_meV": [152, 84, 0, -100, -211], "mean_distance_from_Al_to_its_3_nearest_O_Å": [1.665, 1.664, 1.662, 1.663, 1.665], "mean_distance_from_an_empty_site_of_O_to_its_neighbours_less_any_that_has_left_its_site_Å": [2.09, 2.083, 2.077, 2.089, 2.123]}, "charge_-1": {"change_in_formation_energy_meV": [52, 27, 0, -32, -77], "mean_distance_from_Al_to_its_3_nearest_O_Å": [1.734, 1.736, 1.737, 1.738, 1.74], "mean_distance_from_an_empty_site_of_O_to_its_neighbours_Å": [1.352, 1.346, 1.34, 1.332, 1.325]}, "(+1/-1)_between_different_centres_above_the_valence_band_eV": [3.948, 3.937, 3.933, 3.932, 3.924]}, "uniaxial_stress_along_[1 0 0]_unless_another_is_named": {"strain_%": [-1.0, 0.0, 1.0], "stress_GPa": [-0.8, 0.0, 0.8], "volume_change_per_unit_strain": 0.89, "band_gap_eV": [7.733, 7.702, 7.657], "rise_of_the_valence_top_beyond_its_mean_slope_meV": [0, 0, 13], "charge_+1": {"direction": ["[1 0 0]", null, "[1 1 0]"], "change_in_formation_energy_meV": [1, 0, -7], "the_same_at_the_conduction_band_meV": [32, 0, -52], "mean_distance_from_Al_to_its_3_nearest_O_Å": [1.663, 1.662, 1.662], "mean_distance_from_an_empty_site_of_O_to_its_neighbours_less_any_that_has_left_its_site_Å": [2.091, 2.077, 2.074]}, "charge_-1": {"direction": ["[0 1 0]", null, "[1 0 0]"], "change_in_formation_energy_meV": [5, 0, -43], "mean_distance_from_Al_to_its_3_nearest_O_Å": [1.736, 1.737, 1.738], "mean_distance_from_an_empty_site_of_O_to_its_neighbours_Å": [1.345, 1.34, 1.337]}, "(+1/-1)_between_different_centres_above_the_valence_band_eV": [3.935, 3.933, 3.915]}}, "run_times": ["HSE06 relaxation and search for lower states of the perfect supercell, in the DFT code (144 atoms): 24 s on one H200.", "HSE06 relaxation and search for lower states, in the DFT code, 2 runs (143 atoms): 24 to 26 s each on one H100.", "HSE06 relaxations and searches for lower states under strain of the perfect supercell, in the DFT code, 2 runs (144 atoms): 36 to 37 s each on one H100.", "HSE06 relaxations and searches for lower states under strain of the perfect supercell, in the DFT code, 3 runs (144 atoms): 38 to 68 s each on one H200.", "HSE06 relaxations and searches for lower states under strain, in the DFT code, 2 runs (143 atoms): 133 to 184 s each on one H100.", "DD-r²SCAN relaxation and search for lower states of the perfect supercell, in the DFT code (144 atoms): 47 s on one H200.", "DD-r²SCAN relaxation and search for lower states, in the DFT code, 2 runs (143 atoms): 37 to 63 s each on one H100.", "r²SCAN relaxation and search for lower states of the perfect supercell, in the DFT code (144 atoms): 97 s on 8 vCPUs (AMD EPYC).", "r²SCAN relaxation and search for lower states, in the DFT code, 2 runs (143 atoms): 126 to 312 s each on 8 vCPUs (AMD EPYC, Intel Xeon)."]}